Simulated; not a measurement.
{"formula": "BaLa2TeO7", "space_group": "P2_1/c", "property": "effective masses", "method": {"name": "r²SCAN without spin–orbit coupling or phonons, as the bare bands' conductivity masses, averaged over each edge's carriers at 300 K", "program": "The DFT code and BoltzTraP2 26.3.1", "known_error": "We have no test on bands as narrow as its holes', whose masses depend strongly on the functional, and whose real carriers often hop as small polarons, while in our tests the electrons' masses of 12 semiconductors were 8% off HSE06's."}, "notes": ["A carrier's mass is the harmonic mean over directions.", "The distance to the next band is the least at one k-point, among the states within 0.1 eV of the edge.", "Coordinates of k are in the reciprocal axes of the conventional cell.", "The remaining notes are on the crystal's structure and ground state.", "The gap in r²SCAN is typically 20 to 30% too narrow, by our tests."], "structure": {"cell": {"a": 8.933, "b": 5.83, "c": 12.974, "beta": 105.3}, "sites": [["Ba", "4e", 0.0155, 0.0175, 0.3644], ["La", "4e", 0.302, 0.5117, 0.4186], ["La", "4e", 0.4346, 0.0103, 0.631], ["Te", "4e", 0.2185, 0.0212, 0.1628], ["O", "4e", 0.0019, 0.014, 0.1556], ["O", "4e", 0.1935, 0.2428, 0.0469], ["O", "4e", 0.2043, 0.737, 0.5658], ["O", "4e", 0.2433, 0.2171, 0.758], ["O", "4e", 0.2609, 0.6791, 0.7864], ["O", "4e", 0.4403, 0.0339, 0.1782], ["O", "4e", 0.4949, 0.2364, 0.4931]], "relaxed_in": "r²SCAN", "starting_structure": "a guess, made by putting other elements into another crystal's structure, and relaxing or resizing it with learned potentials"}, "values": {"electron_mass_mₑ": 0.87, "electron_masses_by_direction_mₑ": {"along b": 0.7, "at 6° from the normal to the ab plane": 0.78, "at 6° from a": 1.4}, "electron_density_of_states_mass_mₑ": 0.82, "effective_density_of_conduction_states_at_300_K_per_cm3": 1.9e+19, "conduction_bottom_at": "Γ", "distance_to_the_next_conduction_band_eV": 0.19, "hole_mass_mₑ": 5.7, "hole_masses_by_direction_mₑ": {"along b": 5.2, "at 7° from the normal to the ab plane": 5.3, "at 7° from a": 6.9}, "hole_density_of_states_mass_mₑ": 6.8, "effective_density_of_valence_states_at_300_K_per_cm3": 4.4e+20, "valence_top_at": "near k = (0.5, 0.17, 0)", "distance_to_the_next_valence_band_eV": 0.0}, "ground_state": {"method": "r²SCAN", "program": "dft", "energy_above_hull_meV_per_atom": 0, "magnetic_order": "none"}, "run_times": {"this_property": ["r²SCAN single point with band energies, 7 runs (44 atoms, 18 k-points): from 12 s (bands at 1 k-point) to 3.9 min (bands at 256 k-points) on 16 vCPUs (AMD EPYC), summing to 12 min.", "BoltzTraP2, band interpolation and Boltzmann transport (44 atoms, 17 bands, 514 irreducible k-points): 26 s on 4 vCPUs (AMD EPYC).", "Together these used 3.4 vCPU-hours."]}}